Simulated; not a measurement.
{"series": "Guests on sites of P at the intrinsic stacking fault on (1 1 1) in zinc-blende GaP", "what_changes": "the guest", "about": "These values are gathered from the members' own records, and the series may have further members that aren't given here. A pair of members is compared in the methods that have both. The methods disagree on it if two put it in opposite orders, each by more than any stated margin, and it's otherwise too close to tell if one is within that margin. Signs are counted likewise. A percentage is null where the mean size is within the margin. Agreement between methods doesn't show that they're right.", "quantities": [{"quantity": "the segregation energy on the site nearest the fault's middle, in eV", "methods_and_checks": [{"for": ["a vacancy of P, at a charge of +1", "O on a site of P, at a charge of +1", "S on a site of P, at a charge of +1", "Se on a site of P, at a charge of +1", "Te on a site of P, at a charge of +1"], "about": "Each energy is against a site far from the fault, and is negative where the fault binds the guest. The fault is polar: in r²SCAN an electron's potential energy steps by −0.003 eV across it, as the height rises towards the cation face. So a positive guest lies 0.003 eV higher anywhere above the fault, until free carriers screen the step. Its energies are shifted to count from the crystal on the other side, with the repeated cell's own field taken out. Every method takes r²SCAN's step, so they agree more than they otherwise would. r²SCAN relaxed a member in VASP 6.6.1, with plane waves and PAW, and any other functional is a single point on that structure, scaled to its own volume but for HSE06, which had one k-point and adds r²SCAN's change from that to its mesh. No segregation energy has been checked against a measurement. Any checks and tests that are quoted were made in another program, our DFT code, on like cells. On 33 cases in semiconductors, the two programs' segregation energies differed on average by 0.005 eV (2%) in r²SCAN and 0.004 (2%) in HSE06, and at most by 0.04 of 1.5 eV."}, {"for": ["C on a site of P, at a charge of −1", "Si on a site of P, at a charge of −1", "Ge on a site of P, at a charge of −1", "Sn on a site of P, at a charge of −1"], "about": "Each energy is against a site far from the fault, and is negative where the fault binds the guest. The fault is polar: in r²SCAN an electron's potential energy steps by −0.003 eV across it, as the height rises towards the cation face. So a negative guest lies 0.003 eV higher anywhere below the fault, until free carriers screen the step. Its energies are shifted to count from the crystal on the other side, with the repeated cell's own field taken out. Every method takes r²SCAN's step, so they agree more than they otherwise would. r²SCAN relaxed a member in VASP 6.6.1, with plane waves and PAW, and any other functional is a single point on that structure, scaled to its own volume but for HSE06, which had one k-point and adds r²SCAN's change from that to its mesh. No segregation energy has been checked against a measurement. Any checks and tests that are quoted were made in another program, our DFT code, on like cells. On 33 cases in semiconductors, the two programs' segregation energies differed on average by 0.005 eV (2%) in r²SCAN and 0.004 (2%) in HSE06, and at most by 0.04 of 1.5 eV."}, {"for": ["N on a site of P, neutral", "As on a site of P, neutral", "Sb on a site of P, neutral", "Bi on a site of P, neutral"], "about": "Each energy is against a site far from the fault, and is negative where the fault binds the guest. r²SCAN relaxed a member in VASP 6.6.1, with plane waves and PAW, and any other functional is a single point on that structure, scaled to its own volume but for HSE06, which had one k-point and adds r²SCAN's change from that to its mesh. No segregation energy has been checked against a measurement. Any checks and tests that are quoted were made in another program, our DFT code, on like cells. On 33 cases in semiconductors, the two programs' segregation energies differed on average by 0.005 eV (2%) in r²SCAN and 0.004 (2%) in HSE06, and at most by 0.04 of 1.5 eV."}], "members": [{"member": "a vacancy of P, at a charge of +1", "note": "The lowest form found isn't the same at every site, so a lower one may have been missed at some.", "r2SCAN": -0.077, "HSE06": -0.079, "PBEsol": -0.079}, {"member": "C on a site of P, at a charge of −1", "r2SCAN": 0.055, "HSE06": 0.044, "PBEsol": 0.05}, {"member": "N on a site of P, neutral", "r2SCAN": 0.033, "HSE06": 0.022, "PBEsol": 0.026}, {"member": "O on a site of P, at a charge of +1", "r2SCAN": -0.008, "HSE06": -0.017, "PBEsol": -0.006}, {"member": "Si on a site of P, at a charge of −1", "r2SCAN": 0.005, "HSE06": 0.003, "PBEsol": 0.006}, {"member": "S on a site of P, at a charge of +1", "r2SCAN": -0.015, "HSE06": -0.011, "PBEsol": -0.012}, {"member": "Ge on a site of P, at a charge of −1", "r2SCAN": -0.001, "HSE06": -0.003, "PBEsol": 0.002}, {"member": "As on a site of P, neutral", "r2SCAN": -0.011, "HSE06": -0.009, "PBEsol": -0.008}, {"member": "Se on a site of P, at a charge of +1", "r2SCAN": -0.025, "HSE06": -0.019, "PBEsol": -0.021}, {"member": "Sn on a site of P, at a charge of −1", "r2SCAN": -0.042, "HSE06": -0.039, "PBEsol": -0.035}, {"member": "Sb on a site of P, neutral", "r2SCAN": -0.042, "HSE06": -0.036, "PBEsol": -0.037}, {"member": "Te on a site of P, at a charge of +1", "r2SCAN": -0.048, "HSE06": -0.039, "PBEsol": -0.043}, {"member": "Bi on a site of P, neutral", "r2SCAN": -0.055, "HSE06": -0.047, "PBEsol": -0.048}], "agreement": {"margin": 0.01, "all methods": {"on_each_member's_sign": {"agree": 9, "disagree": 0, "too_close_to_tell": 4}, "on_each_pair's_order": {"agree": 63, "disagree": 0, "too_close_to_tell": 15}}, "HSE06 against r2SCAN": {"on_each_member's_sign": {"agree": 9, "disagree": 0, "too_close_to_tell": 4}, "on_each_pair's_order": {"agree": 63, "disagree": 0, "too_close_to_tell": 15}, "mean_difference": 7.69e-05, "mean_absolute_difference_as_percent_of_the_mean_size": 18.0, "mean_absolute_difference_in_changes_between_members_as_percent_of_their_mean_size": 19.2}, "PBEsol against r2SCAN": {"on_each_member's_sign": {"agree": 9, "disagree": 0, "too_close_to_tell": 4}, "on_each_pair's_order": {"agree": 67, "disagree": 0, "too_close_to_tell": 11}, "mean_difference": 0.002, "mean_absolute_difference_as_percent_of_the_mean_size": 12.9, "mean_absolute_difference_in_changes_between_members_as_percent_of_their_mean_size": 11.4}}}, {"quantity": "the segregation energy on the next site, 2.8 Å from the fault's middle, in eV", "methods_and_checks": [{"for": ["a vacancy of P, at a charge of +1", "O on a site of P, at a charge of +1", "S on a site of P, at a charge of +1", "Se on a site of P, at a charge of +1", "Te on a site of P, at a charge of +1"], "about": "Each energy is against a site far from the fault, and is negative where the fault binds the guest. The fault is polar: in r²SCAN an electron's potential energy steps by −0.003 eV across it, as the height rises towards the cation face. So a positive guest lies 0.003 eV higher anywhere above the fault, until free carriers screen the step. Its energies are shifted to count from the crystal on the other side, with the repeated cell's own field taken out. Every method takes r²SCAN's step, so they agree more than they otherwise would. r²SCAN relaxed a member in VASP 6.6.1, with plane waves and PAW, and any other functional is a single point on that structure, scaled to its own volume but for HSE06, which had one k-point and adds r²SCAN's change from that to its mesh. No segregation energy has been checked against a measurement. Any checks and tests that are quoted were made in another program, our DFT code, on like cells. On 33 cases in semiconductors, the two programs' segregation energies differed on average by 0.005 eV (2%) in r²SCAN and 0.004 (2%) in HSE06, and at most by 0.04 of 1.5 eV."}, {"for": ["C on a site of P, at a charge of −1", "Si on a site of P, at a charge of −1", "Ge on a site of P, at a charge of −1", "Sn on a site of P, at a charge of −1"], "about": "Each energy is against a site far from the fault, and is negative where the fault binds the guest. The fault is polar: in r²SCAN an electron's potential energy steps by −0.003 eV across it, as the height rises towards the cation face. So a negative guest lies 0.003 eV higher anywhere below the fault, until free carriers screen the step. Its energies are shifted to count from the crystal on the other side, with the repeated cell's own field taken out. Every method takes r²SCAN's step, so they agree more than they otherwise would. r²SCAN relaxed a member in VASP 6.6.1, with plane waves and PAW, and any other functional is a single point on that structure, scaled to its own volume but for HSE06, which had one k-point and adds r²SCAN's change from that to its mesh. No segregation energy has been checked against a measurement. Any checks and tests that are quoted were made in another program, our DFT code, on like cells. On 33 cases in semiconductors, the two programs' segregation energies differed on average by 0.005 eV (2%) in r²SCAN and 0.004 (2%) in HSE06, and at most by 0.04 of 1.5 eV."}, {"for": ["N on a site of P, neutral", "As on a site of P, neutral", "Sb on a site of P, neutral", "Bi on a site of P, neutral"], "about": "Each energy is against a site far from the fault, and is negative where the fault binds the guest. r²SCAN relaxed a member in VASP 6.6.1, with plane waves and PAW, and any other functional is a single point on that structure, scaled to its own volume but for HSE06, which had one k-point and adds r²SCAN's change from that to its mesh. No segregation energy has been checked against a measurement. Any checks and tests that are quoted were made in another program, our DFT code, on like cells. On 33 cases in semiconductors, the two programs' segregation energies differed on average by 0.005 eV (2%) in r²SCAN and 0.004 (2%) in HSE06, and at most by 0.04 of 1.5 eV."}], "members": [{"member": "a vacancy of P, at a charge of +1", "note": "The lowest form found isn't the same at every site, so a lower one may have been missed at some.", "r2SCAN": -0.006, "HSE06": -0.015, "PBEsol": -0.014}, {"member": "C on a site of P, at a charge of −1", "r2SCAN": 0.04, "HSE06": 0.033, "PBEsol": 0.034}, {"member": "N on a site of P, neutral", "r2SCAN": 0.023, "HSE06": 0.014, "PBEsol": 0.016}, {"member": "O on a site of P, at a charge of +1", "r2SCAN": -0.018, "HSE06": -0.029, "PBEsol": -0.017}, {"member": "Si on a site of P, at a charge of −1", "r2SCAN": 0.001, "HSE06": 0.002, "PBEsol": 0.001}, {"member": "S on a site of P, at a charge of +1", "r2SCAN": -0.012, "HSE06": -0.011, "PBEsol": -0.01}, {"member": "Ge on a site of P, at a charge of −1", "r2SCAN": -0.006, "HSE06": -0.005, "PBEsol": -0.004}, {"member": "As on a site of P, neutral", "r2SCAN": -0.01, "HSE06": -0.008, "PBEsol": -0.008}, {"member": "Se on a site of P, at a charge of +1", "r2SCAN": -0.021, "HSE06": -0.019, "PBEsol": -0.017}, {"member": "Sn on a site of P, at a charge of −1", "r2SCAN": -0.035, "HSE06": -0.03, "PBEsol": -0.03}, {"member": "Sb on a site of P, neutral", "r2SCAN": -0.032, "HSE06": -0.028, "PBEsol": -0.028}, {"member": "Te on a site of P, at a charge of +1", "r2SCAN": -0.038, "HSE06": -0.033, "PBEsol": -0.033}, {"member": "Bi on a site of P, neutral", "r2SCAN": -0.044, "HSE06": -0.039, "PBEsol": -0.039}], "agreement": {"margin": 0.01, "all methods": {"on_each_member's_sign": {"agree": 8, "disagree": 0, "too_close_to_tell": 5}, "on_each_pair's_order": {"agree": 52, "disagree": 0, "too_close_to_tell": 26}}, "HSE06 against r2SCAN": {"on_each_member's_sign": {"agree": 9, "disagree": 0, "too_close_to_tell": 4}, "on_each_pair's_order": {"agree": 54, "disagree": 0, "too_close_to_tell": 24}, "mean_difference": -0.000769, "mean_absolute_difference_as_percent_of_the_mean_size": 21.7, "mean_absolute_difference_in_changes_between_members_as_percent_of_their_mean_size": 24.1}, "PBEsol against r2SCAN": {"on_each_member's_sign": {"agree": 8, "disagree": 0, "too_close_to_tell": 5}, "on_each_pair's_order": {"agree": 57, "disagree": 0, "too_close_to_tell": 21}, "mean_difference": 0.000692, "mean_absolute_difference_as_percent_of_the_mean_size": 17.8, "mean_absolute_difference_in_changes_between_members_as_percent_of_their_mean_size": 18.7}}}]}